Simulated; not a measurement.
{"material": "Pm-3m VRh₃(100) on Pnnm FeAs₂(101)", "family": "metals on semiconductors and insulators", "design": {"substrate": "FeAs2", "film": "VRh3", "fit": 1}, "method": "One abrupt interface between two stoichiometric slabs in vacuum, at 0 K, with the film strained to the substrate. Indices are on the axes of each space group's standard setting. Each crystal was relaxed beforehand in r²SCAN+rVV10 in VASP. The learned potential PET-MAD ranked its faces and endings, and with D3 chose the arrangement, and but for magnetic metals and some other magnets set the film's thinning and inner displacements and each slab's far face, which DFT holds as they are. r²SCAN+rVV10 in our DFT code (PAW, 480 eV, dipole correction) relaxed up to 6 Å on each side of the interface, and the same atoms of each slab alone, for up to three pairs of endings. The values are those of the pair with the highest work of separation less the cost of its two cuts, which is the potential's less what the bare slabs gain in DFT. Band edges are those of the unstrained bulk crystals in HSE06, plus any spin–orbit shift from r²SCAN in VASP, lined up by the atoms' potentials in each slab's middle, and followed to the interface along any field there.", "check_against_measurements": {"summary": "The barriers were compared with published measurements on 249 pairs, whatever face was measured and with a pair's two barriers related by its measured gap, and were 0.45 eV off for electrons and 0.53 for holes (root mean square), with the largest misses on wide gaps. Their differences between two substrates under one metal beat predicting none, though for electrons only narrowly without the gaps of over 5 eV, but those between two metals on one substrate didn't: they were 0.44 eV off against 0.38, though 70% of those measured at 0.2 eV or more had the right sign. The works were compared with those of 62 pairs, mostly from liquid drops on ceramics or glass and then raised by 28% (the median by which the solid metals' calculated surface energies exceed their liquids' measured surface tensions), and were 0.76 J/m² too high on average, most of all on nitrides, SiC and diamond, and their differences were worse than predicting none (1.04 against 0.54 J/m²). The dipole is unchecked. Where two metals' barriers were calculated to differ by 0.65 eV or more, the measured difference was typically a third of that, so a ranking of metals is the calculation's, and may not hold in real contacts. The 25 electron barriers that were calculated at 0.6 eV or less, with 1.5 eV or more for holes, were 0.5 eV too low on average. About a fifth of the library was added after this comparison: most of its magnets, ordered alloys and semimetals, every crystal of over 24 atoms, and those with Pr, Nd or a noble gas. Eleven electron barriers with those metals, seven of them Cr's, were then 0.77 eV off, or 0.43 without Cr on BN, which was 2.2 eV too low. Three more were stopped unfinished.", "properties": {"electron barrier": {"bar": "missed, with an error in a change of substrate of 0.63 eV, against a bar of 0.40 and 1.31 for predicting no change", "least_change_taken_as_resolved": "0.65 eV"}, "hole barrier": {"bar": "missed, with an error in a change of substrate of 0.80 eV, against a bar of 0.40 and 1.71 for predicting no change", "least_change_taken_as_resolved": "0.8 eV"}}, "failed": {"a barrier's change between two metals on one substrate": "an error of 0.44 eV, against a bar of 0.40 and 0.38 for predicting no change", "work of separation": "an error in a change of 1.04 J/m², against a bar of 0.45 and 0.54 for predicting no change"}}, "known_limit": "Against measurements of liquid metals on crystals with a gap, this method's works of separation did worse than predicting no change. They are those of ideal, clean faces, and can be many times the measured ones, above all on diamond, SiC and nitrides.", "warnings": ["FeAs₂ is taken to have no magnetic order, and so has no spin here, whether or not r²SCAN would give it a moment.", "Nothing tests how far the two crystals would react in time, or whether this interface could be grown. Other faces, endings or oxygen contents can give very different values."], "caution": "Some of these results are doubtful; see the notes after them.", "substrate": {"formula": "FeAs2", "space_group": "Pnnm", "lattice_lengths_A": [5.241, 5.952, 2.864], "face": "(101)", "cells_in_the_ending": 1, "outer_planes_before_relaxing": "As₂, Fe₂ at 0.4 Å, As₂ at 0.9 Å, As₂ at 2.5 Å", "on_the_relaxed_bare_face": "each element's outermost atom lies at a depth of 0.0 Å for As and 0.5 Å for Fe", "hse06_gap_eV": 1.32, "r2scan_rvv10_gap_without_spin_orbit_coupling_eV": 0.52, "spin_orbit_coupling_included": true, "bare_ionisation_energy_eV": 5.39, "bare_electron_affinity_eV": 4.06}, "film": {"formula": "VRh3", "space_group": "Pm-3m", "lattice_lengths_A": [3.769, 3.769, 3.769], "face": "(100)", "cells_in_the_ending": 1, "outer_planes_before_relaxing": "VRh, Rh₂ at 1.9 Å", "on_the_relaxed_bare_face": "each element's outermost atom lies at a depth of 0.0 Å for Rh and 0.2 Å for V", "note": "The lattice lengths are the unstrained crystal's, and the bare levels the strained film's.", "bare_work_function_eV": 5.02}, "fit": "5 cells of VRh₃(100) on 2 of FeAs₂(101), with [02-1] along [1-1-1], in 71.1 Å² and 188 atoms; the film is strained by +0.2% and −0.1% in the plane and +0.1% along its normal", "values": {"electron_barrier_eV": 0.6, "hole_barrier_eV": 0.72, "work_of_separation_J_per_m2": 4.16, "shortest_distance_across_A": 2.38, "interface_dipole_eV": 0.36}, "standard_errors": {}, "definitions": {"electron_barrier_eV": "The substrate's conduction edge less the Fermi level.", "hole_barrier_eV": "The Fermi level less the substrate's valence edge.", "work_of_separation_J_per_m2": "The energy to part the interface into two relaxed slabs, with the film still strained.", "shortest_distance_across_A": "The shortest distance between an atom of the substrate and one of the film.", "interface_dipole_eV": "How far joining raises the film's levels against the substrate's, from where a common vacuum level puts them."}, "search": ["the learned potential PET-MAD, with D3's dispersion, relaxed 32 placings of 2 pairs of endings, and has a work of separation of 4.24 J/m² for this one", "FeAs₂ ends, before relaxing and in one cell of its face, in As₂, Fe₂ at 0.4 Å, As₂ at 0.9 Å, As₂ at 2.5 Å", "VRh₃ ends, before relaxing and in one cell of its face, in VRh, Rh₂ at 1.9 Å"], "other_endings": ["in the same DFT with VRh₃ ending in Rh₂, VRh at 1.9 Å, which ranks 0.62 J/m² behind: electron barrier 0.72 eV, hole barrier 0.60 eV, dipole −0.09 eV and work of separation 3.54 J/m², with a bare work function of 4.69 eV for VRh₃ and Rh–As nearest across (its joined cell's furthest atom, of Rh, moved 0.22 Å; less sure, for a field in a slab and states deep in a bare slab's gap)"], "bonding": "shortest distance across 2.38 Å (Rh–As, the film's atom first); contacts within 1.17 times their covalent radii and 0.7 Å of both atoms' shortest: Rh–As 15.5 per nm² at 2.38–2.71 Å, V–Fe 8.4 per nm² at 2.41–3.15 Å, Rh–Fe 8.4 per nm² at 2.47–2.89 Å, V–As 15.5 per nm² at 2.49–2.93 Å", "structure": {"cell_A": [[5.952, 5.972, 0.0], [-5.952, 5.972, 0.0], [0.0, 0.0, 50.4]], "symbols": "As As Fe Fe As As As As Fe Fe As As As As Fe Fe As As As As Fe Fe As As As As Fe Fe As As As As Fe Fe As As As As Fe Fe As As As As Fe Fe As As As As Fe Fe As As As As Fe Fe As As As As Fe Fe As As As As Fe Fe As As As As Fe Fe As As As As Fe Fe As As As As Fe Fe As As As As Fe Fe As As As As Fe Fe As As As As Fe Fe As As Rh Rh V Rh Rh Rh V Rh Rh Rh V Rh Rh Rh V Rh Rh Rh V Rh Rh Rh V Rh Rh Rh V Rh Rh Rh V Rh Rh Rh V Rh Rh Rh V Rh Rh Rh V Rh Rh Rh V Rh Rh Rh V Rh Rh Rh V Rh Rh Rh V Rh Rh Rh V Rh Rh Rh V Rh Rh Rh V Rh Rh Rh V Rh Rh Rh V Rh", "substrate_atoms": 108, "positions_from_the_learned_potential_A": [[2.11, 4.21, 7.43], [0.87, 1.22, 7.43], [0.06, 5.09, 7.86], [-3.03, 8.07, 7.86], [3.81, 5.94, 8.0], [-0.83, 8.93, 8.0], [2.16, 2.83, 9.87], [0.82, 5.81, 9.87], [-0.01, 3.64, 10.31], [-2.96, 6.62, 10.3], [3.81, 4.5, 10.71], [-0.83, 7.48, 10.71], [-3.79, 7.42, 12.35], [0.82, 4.43, 12.35], [-0.0, 2.27, 12.79], [2.98, 5.25, 12.79], [-2.16, 9.06, 13.24], [-0.82, 6.07, 13.24], [-3.79, 6.04, 14.86], [0.82, 3.06, 14.86], [-0.0, 0.89, 15.31], [2.98, 3.88, 15.31], [-2.16, 7.69, 15.76], [-0.82, 10.67, 15.76], [2.16, 4.67, 17.37], [0.82, 1.68, 17.37], [-0.0, 5.49, 17.82], [-2.98, 8.48, 17.82], [-2.16, 6.31, 18.27], [-0.82, 9.3, 18.27], [2.16, 3.3, 19.89], [-5.13, 6.28, 19.89], [0.0, 4.12, 20.33], [-2.98, 7.11, 20.33], [3.79, 4.94, 20.78], [-0.82, 7.93, 20.78], [-3.79, 7.9, 22.4], [0.82, 4.91, 22.4], [-0.0, 2.75, 22.85], [2.98, 5.73, 22.85], [-2.16, 9.54, 23.3], [-0.82, 6.55, 23.3], [-3.78, 6.54, 24.9], [0.81, 3.55, 24.88], [0.01, 1.41, 25.37], [2.96, 4.36, 25.34], [-2.16, 8.19, 25.8], [5.14, 5.17, 25.71], [2.1, 5.02, 27.47], [0.87, 2.02, 27.5], [0.04, 11.88, 27.69], [2.92, 2.94, 27.92], [-2.13, 6.7, 28.24], [-0.89, 9.79, 28.29], [-3.84, 4.21, 7.43], [0.87, 7.19, 7.43], [0.06, 11.06, 7.86], [2.92, 8.07, 7.86], [-2.14, 5.94, 8.0], [-0.83, 2.96, 8.0], [2.16, 8.8, 9.87], [-5.13, 5.81, 9.87], [-0.01, 9.61, 10.31], [2.99, 6.62, 10.3], [-2.15, 4.5, 10.71], [-0.83, 1.51, 10.71], [2.16, 7.42, 12.35], [0.82, 10.4, 12.35], [0.0, 8.24, 12.79], [-2.98, 5.25, 12.79], [-2.16, 3.09, 13.24], [5.13, 6.07, 13.24], [2.16, 6.04, 14.86], [0.82, 9.03, 14.86], [0.0, 6.86, 15.31], [-2.98, 3.88, 15.31], [3.79, 7.69, 15.76], [-0.82, 4.7, 15.76], [-3.79, 4.67, 17.37], [0.82, 7.66, 17.37], [-0.0, 11.46, 17.82], [2.98, 8.48, 17.82], [3.79, 6.31, 18.27], [-0.82, 3.33, 18.27], [2.16, 9.27, 19.89], [0.82, 6.28, 19.89], [0.0, 10.09, 20.33], [2.98, 7.11, 20.33], [-2.16, 4.94, 20.78], [-0.82, 1.95, 20.78], [2.16, 7.9, 22.4], [0.82, 10.88, 22.4], [0.0, 8.72, 22.85], [-2.98, 5.73, 22.85], [-2.16, 3.57, 23.3], [5.13, 6.55, 23.3], [2.17, 6.54, 24.9], [0.82, 9.52, 24.88], [0.01, 7.38, 25.37], [-2.98, 4.37, 25.36], [-2.17, 2.21, 25.8], [-0.82, 5.19, 25.74], [-3.88, 4.98, 27.5], [0.86, 8.02, 27.5], [0.02, 5.92, 27.8], [2.97, 8.82, 27.93], [3.83, 6.66, 28.22], [-0.94, 3.87, 28.33], [-1.11, 9.97, 42.97], [2.46, 2.81, 42.97], [3.05, 4.6, 41.28], [-1.72, 8.18, 41.2], [-1.12, 9.97, 39.31], [2.45, 2.81, 39.32], [3.05, 4.6, 37.48], [-1.71, 8.18, 37.48], [-1.12, 9.97, 35.59], [2.45, 2.81, 35.59], [3.05, 4.58, 33.76], [-1.7, 8.17, 33.73], [-1.13, 9.99, 31.91], [2.45, 2.82, 31.9], [3.05, 4.54, 30.08], [-1.74, 8.23, 30.08], [2.46, 8.78, 42.97], [0.07, 7.59, 42.97], [0.67, 9.38, 41.28], [1.86, 6.99, 41.2], [2.45, 8.78, 39.31], [0.07, 7.58, 39.32], [0.67, 9.38, 37.48], [1.86, 6.99, 37.48], [2.45, 8.78, 35.59], [0.07, 7.58, 35.59], [0.66, 9.38, 33.79], [1.84, 6.98, 33.71], [2.47, 8.78, 31.83], [0.1, 7.61, 31.82], [0.79, 9.36, 30.04], [1.76, 7.05, 29.75], [-2.3, 6.39, 42.97], [-4.69, 5.2, 42.97], [-4.09, 6.99, 41.28], [-2.91, 4.6, 41.2], [-2.31, 6.39, 39.31], [-4.69, 5.19, 39.32], [-4.09, 6.99, 37.48], [-2.9, 4.6, 37.48], [-2.31, 6.39, 35.59], [-4.69, 5.2, 35.59], [-4.08, 6.99, 33.78], [-2.9, 4.59, 33.71], [-2.32, 6.38, 31.85], [-4.68, 5.18, 31.8], [-4.25, 6.9, 29.86], [-2.86, 4.67, 29.88], [1.27, 5.19, 42.97], [-1.12, 4.0, 42.97], [-0.52, 5.79, 41.28], [0.67, 3.4, 41.2], [1.26, 5.2, 39.31], [-1.12, 4.0, 39.32], [-0.52, 5.79, 37.48], [0.67, 3.4, 37.48], [1.26, 5.2, 35.59], [-1.12, 4.0, 35.59], [-0.54, 5.8, 33.76], [0.66, 3.42, 33.71], [1.27, 5.2, 31.75], [-1.09, 4.0, 31.81], [-0.5, 5.83, 30.11], [0.84, 3.24, 29.83], [0.08, 1.61, 42.97], [3.65, 6.39, 42.97], [-1.71, 2.21, 41.28], [5.43, 5.79, 41.2], [0.07, 1.61, 39.31], [3.64, 6.39, 39.32], [-1.71, 2.21, 37.48], [5.43, 5.79, 37.48], [0.07, 1.61, 35.59], [3.64, 6.39, 35.59], [-1.71, 2.2, 33.76], [5.44, 5.82, 33.72], [0.1, 1.6, 31.83], [3.6, 6.4, 31.86], [-1.75, 2.24, 30.19], [5.34, 5.76, 30.04]], "relaxed_positions_A": [[2.11, 4.21, 7.43], [0.87, 1.22, 7.43], [0.06, 5.09, 7.86], [-3.03, 8.07, 7.86], [3.81, 5.94, 8.0], [-0.83, 8.93, 8.0], [2.16, 2.83, 9.87], [0.82, 5.81, 9.87], [-0.01, 3.64, 10.31], [-2.96, 6.62, 10.3], [3.81, 4.5, 10.71], [-0.83, 7.48, 10.71], [-3.79, 7.42, 12.35], [0.82, 4.43, 12.35], [0.0, 2.27, 12.79], [2.98, 5.25, 12.79], [-2.16, 9.06, 13.24], [-0.82, 6.07, 13.24], [-3.79, 6.04, 14.86], [0.82, 3.06, 14.86], [0.0, 0.89, 15.31], [2.98, 3.88, 15.31], [-2.16, 7.69, 15.76], [-0.82, 10.67, 15.76], [2.16, 4.67, 17.37], [0.82, 1.68, 17.37], [0.0, 5.49, 17.82], [-2.98, 8.48, 17.82], [-2.16, 6.31, 18.27], [-0.82, 9.3, 18.27], [2.16, 3.3, 19.89], [-5.13, 6.28, 19.89], [0.0, 4.12, 20.33], [-2.98, 7.11, 20.33], [3.79, 4.94, 20.78], [-0.82, 7.93, 20.78], [-3.79, 7.9, 22.4], [0.82, 4.91, 22.4], [0.0, 2.75, 22.85], [2.98, 5.73, 22.85], [-2.16, 9.54, 23.3], [-0.82, 6.55, 23.3], [-3.78, 6.52, 24.91], [0.81, 3.54, 24.9], [0.01, 1.41, 25.38], [2.96, 4.35, 25.35], [-2.16, 8.19, 25.79], [5.14, 5.17, 25.71], [2.1, 5.0, 27.46], [0.92, 1.97, 27.53], [0.03, 11.86, 27.67], [2.94, 2.94, 27.9], [-2.14, 6.69, 28.28], [-0.9, 9.8, 28.33], [-3.84, 4.21, 7.43], [0.87, 7.19, 7.43], [0.06, 11.06, 7.86], [2.92, 8.07, 7.86], [-2.14, 5.94, 8.0], [-0.83, 2.96, 8.0], [2.16, 8.8, 9.87], [-5.13, 5.81, 9.87], [-0.01, 9.61, 10.31], [2.99, 6.62, 10.3], [-2.15, 4.5, 10.71], [-0.83, 1.51, 10.71], [2.16, 7.42, 12.35], [0.82, 10.4, 12.35], [0.0, 8.24, 12.79], [-2.98, 5.25, 12.79], [-2.16, 3.09, 13.24], [5.13, 6.07, 13.24], [2.16, 6.04, 14.86], [0.82, 9.03, 14.86], [0.0, 6.86, 15.31], [-2.98, 3.88, 15.31], [3.79, 7.69, 15.76], [-0.82, 4.7, 15.76], [-3.79, 4.67, 17.37], [0.82, 7.66, 17.37], [0.0, 11.46, 17.82], [2.98, 8.48, 17.82], [3.79, 6.31, 18.27], [-0.82, 3.33, 18.27], [2.16, 9.27, 19.89], [0.82, 6.28, 19.89], [0.0, 10.09, 20.33], [2.98, 7.11, 20.33], [-2.16, 4.94, 20.78], [-0.82, 1.95, 20.78], [2.16, 7.9, 22.4], [0.82, 10.88, 22.4], [0.0, 8.72, 22.85], [-2.98, 5.73, 22.85], [-2.16, 3.57, 23.3], [5.13, 6.55, 23.3], [2.17, 6.53, 24.91], [0.82, 9.51, 24.89], [0.01, 7.37, 25.38], [-2.97, 4.36, 25.35], [-2.16, 2.21, 25.8], [-0.81, 5.19, 25.76], [-3.89, 4.96, 27.5], [0.87, 7.99, 27.53], [0.03, 5.89, 27.83], [2.96, 8.82, 27.93], [3.83, 6.67, 28.27], [-1.01, 3.89, 28.38], [-1.13, 9.98, 43.02], [2.44, 2.82, 43.02], [3.04, 4.61, 41.33], [-1.73, 8.19, 41.25], [-1.13, 9.98, 39.36], [2.44, 2.81, 39.36], [3.03, 4.61, 37.52], [-1.73, 8.19, 37.52], [-1.13, 9.98, 35.64], [2.44, 2.82, 35.64], [3.03, 4.6, 33.82], [-1.72, 8.18, 33.77], [-1.15, 9.99, 31.92], [2.41, 2.81, 31.89], [3.05, 4.56, 30.13], [-1.77, 8.22, 30.1], [2.44, 8.79, 43.02], [0.06, 7.59, 43.02], [0.66, 9.38, 41.33], [1.84, 7.0, 41.25], [2.44, 8.79, 39.36], [0.06, 7.59, 39.36], [0.65, 9.38, 37.52], [1.84, 7.0, 37.52], [2.44, 8.79, 35.64], [0.06, 7.59, 35.64], [0.64, 9.38, 33.85], [1.84, 6.99, 33.76], [2.46, 8.78, 31.87], [0.08, 7.61, 31.85], [0.76, 9.35, 30.12], [1.77, 7.06, 29.82], [-2.32, 6.4, 43.02], [-4.7, 5.21, 43.02], [-4.1, 7.0, 41.33], [-2.92, 4.61, 41.25], [-2.32, 6.4, 39.36], [-4.71, 5.2, 39.36], [-4.11, 7.0, 37.52], [-2.92, 4.61, 37.52], [-2.32, 6.4, 35.64], [-4.7, 5.2, 35.64], [-4.1, 6.99, 33.84], [-2.92, 4.6, 33.75], [-2.35, 6.39, 31.88], [-4.7, 5.19, 31.81], [-4.21, 6.98, 30.01], [-2.87, 4.65, 29.91], [1.25, 5.2, 43.02], [-1.13, 4.01, 43.02], [-0.53, 5.8, 41.33], [0.65, 3.41, 41.25], [1.25, 5.2, 39.36], [-1.13, 4.01, 39.36], [-0.54, 5.8, 37.52], [0.65, 3.41, 37.52], [1.25, 5.2, 35.64], [-1.13, 4.01, 35.64], [-0.55, 5.8, 33.83], [0.65, 3.42, 33.74], [1.25, 5.2, 31.79], [-1.1, 4.02, 31.84], [-0.51, 5.85, 30.18], [0.83, 3.3, 29.77], [0.06, 1.62, 43.02], [3.63, 6.4, 43.02], [-1.72, 2.22, 41.33], [5.41, 5.8, 41.25], [0.06, 1.62, 39.36], [3.63, 6.4, 39.36], [-1.73, 2.22, 37.52], [5.41, 5.8, 37.52], [0.06, 1.62, 35.64], [3.63, 6.4, 35.64], [-1.72, 2.21, 33.83], [5.43, 5.82, 33.75], [0.09, 1.61, 31.83], [3.59, 6.39, 31.88], [-1.77, 2.24, 30.24], [5.34, 5.73, 30.05]], "largest_force_eV_per_A": 0.066}, "notes_on_the_results": {"warnings": ["The slab of FeAs₂ carries a field, by which its levels are put 0.24 eV lower at the interface than in its middle. The values are less sure for that.", "Alone, the slab of FeAs₂ has states deep in its gap, as a face that isn't fully reconstructed does. Its bare levels, the dipole and the work may therefore be far from a real surface's, and so may the line-up where the crystals hardly bond."]}, "run_times": ["structure search with the learned potential PET-MAD and D3 (188 atoms): 472 s on 16 vCPUs (AMD EPYC).", "r²SCAN+rVV10 potentials and edges of a bulk crystal in our DFT code (6 atoms): 11 s on 16 vCPUs (AMD EPYC).", "HSE06 band edges of a bulk crystal in our DFT code (6 atoms): 8 s on 16 vCPUs (AMD EPYC).", "r²SCAN+rVV10 relaxation of a slab in our DFT code, 5 runs (80 to 188 atoms): 95 to 976 s each on 16 vCPUs (AMD EPYC, Intel Xeon).", "r²SCAN+rVV10 single point of a slab in our DFT code, 2 runs (188 atoms): 273 to 697 s each on 60 vCPUs (AMD EPYC, Intel Xeon).", "r²SCAN+rVV10 single point of a slab in our DFT code, 3 runs (80 to 108 atoms): 63 to 239 s each on 16 vCPUs (Intel Xeon)."]}